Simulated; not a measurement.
{"series": "Reactions with N2H4 in the gas: protolysis, by its H–NH2NH, at a precursor's Cl", "what_changes": "the precursor, which may be a fragment of one or the product of its earlier exchanges, and may never have been made", "about": "These values are gathered from the members' own records, and the series may have further members that aren't given here. A pair of members is compared in the methods that have both. The methods disagree on it if two put it in opposite orders, each by more than any stated margin, and it's otherwise too close to tell if one is within that margin. Signs are counted likewise. A percentage is null where the mean size is within the margin. Agreement between methods doesn't show that they're right.", "quantities": [{"quantity": "the reaction's enthalpy at 298 K, in kJ/mol", "methods_and_checks": ["Single points in def2-TZVPD in PySCF, on ωB97X-D3(BJ) structures (or in a few cases ωB97X-V's) that the learned potential OrbMol-v2 proposed, with harmonic thermal terms. Each is one reaction of free molecules in the gas, which was listed by rule, and the pair may react faster in another way. Against measurements on small molecules, ωB97M-V missed three of our five marks. Its reaction enthalpies are off by 7 kJ/mol on average (8%) in 27 cases with no transition metal, which passed, and by 20 (24%) in 14 with one, which missed. Its 16 rates of abstraction are off threefold on average, which passed. Its 12 other rates are off twentyfold, and their changes between like cases by 106%, which missed. The worst are its only two of transition metals: Ti(NMe2)4 with NH3 is ten million times too slow, for no known reason, and Fe(CO)4 with H2, which changes spin, 20,000 times too fast. Its 20 activation energies are off by 7 kJ/mol (42%), which missed. In that order CCSD(T), which lacks that Ti case, is off by 6%, 16%, elevenfold, eightfold and 21%. Four more cases have no calculated rate. Nearly all the rates are of silanes and germanes, and none is of Mo, W, Ru, Rh or Ir, nor of an exchange between centres, a silylation, an addition to an oxo or a transfer of O."], "members": [{"member": "Al(CH3)2Cl + N2H4 → Al(NH2NH)(CH3)2 + HCl", "note": "Its own record has doubts.", "ωB97M-V": 71.6, "PW6B95-D3(BJ)": 72.0, "PBE0-D3(BJ)": 75.0, "r²SCAN-D4": 69.4}, {"member": "AlCl3 + N2H4 → Al(NH2NH)Cl2 + HCl", "note": "Its own record has doubts.", "ωB97M-V": 39.5, "PW6B95-D3(BJ)": 39.9, "PBE0-D3(BJ)": 42.1, "r²SCAN-D4": 37.5}, {"member": "BCl3 + N2H4 → BCl2NHNH2 + HCl", "ωB97M-V": -63.9, "PW6B95-D3(BJ)": -62.1, "PBE0-D3(BJ)": -61.9, "r²SCAN-D4": -61.6}, {"member": "Co(tmeda)Cl2 + N2H4 → Co(NH2NH)(tmeda)Cl + HCl (tmeda is tetramethylethylenediamine, C6H16N2) (Co(tmeda)Cl2 as a quartet) (Co(NH2NH)(tmeda)Cl as a quartet)", "ωB97M-V": 124.3, "PW6B95-D3(BJ)": 125.7, "PBE0-D3(BJ)": 125.2, "r²SCAN-D4": 112.0}, {"member": "CoCl2 + N2H4 → Co(NH2NH)Cl + HCl (CoCl2 as a quartet) (Co(NH2NH)Cl as a quartet)", "note": "Its own record has doubts.", "ωB97M-V": 67.9, "PW6B95-D3(BJ)": 67.2, "PBE0-D3(BJ)": 67.1, "r²SCAN-D4": 55.1}, {"member": "CrO2Cl2 + N2H4 → CrO2(NH2NH)Cl + HCl", "note": "Its own record has doubts.", "ωB97M-V": -15.6, "PW6B95-D3(BJ)": -9.0, "PBE0-D3(BJ)": -9.6, "r²SCAN-D4": -6.5}, {"member": "CuCl + N2H4 → Cu(NH2NH) + HCl", "note": "Its own record has doubts.", "ωB97M-V": 148.1, "PW6B95-D3(BJ)": 140.6, "PBE0-D3(BJ)": 138.7, "r²SCAN-D4": 115.8}, {"member": "GeCl4 + N2H4 → GeCl3NHNH2 + HCl", "ωB97M-V": 33.0, "PW6B95-D3(BJ)": 36.0, "PBE0-D3(BJ)": 34.0, "r²SCAN-D4": 31.2}, {"member": "HfCl4 + N2H4 → Hf(NH2NH)Cl3 + HCl", "ωB97M-V": 17.1, "PW6B95-D3(BJ)": 21.2, "PBE0-D3(BJ)": 21.8, "r²SCAN-D4": 21.1}, {"member": "InCl3 + N2H4 → In(NH2NH)Cl2 + HCl", "note": "Its own record has doubts.", "ωB97M-V": 90.7, "PW6B95-D3(BJ)": 94.7, "PBE0-D3(BJ)": 92.9, "r²SCAN-D4": 91.6}, {"member": "IrCl(CO)3 + N2H4 → Ir(NH2NH)(CO)3 + HCl", "ωB97M-V": 84.3, "PW6B95-D3(BJ)": 83.0, "PBE0-D3(BJ)": 78.4, "r²SCAN-D4": 68.7}, {"member": "IrCl3 + N2H4 → Ir(NH2NH)Cl2 + HCl (IrCl3 as a triplet)", "note": "Its own record has doubts.", "ωB97M-V": -84.8, "PW6B95-D3(BJ)": -74.2, "PBE0-D3(BJ)": -68.7, "r²SCAN-D4": -58.2}, {"member": "Mo((CH3)3CN)2Cl2 + N2H4 → Mo((CH3)3CN)2(NH2NH)Cl + HCl", "ωB97M-V": 37.7, "PW6B95-D3(BJ)": 42.1, "PBE0-D3(BJ)": 42.6, "r²SCAN-D4": 39.5}, {"member": "MoCl4 + N2H4 → Mo(NH2NH)Cl3 + HCl (MoCl4 as a triplet) (Mo(NH2NH)Cl3 as a triplet)", "note": "Its own record has doubts.", "ωB97M-V": -15.6, "PW6B95-D3(BJ)": -7.7, "PBE0-D3(BJ)": -9.5, "r²SCAN-D4": -7.4}, {"member": "MoCl5 + N2H4 → Mo(NH2NH)Cl4 + HCl", "note": "Its own record has doubts.", "ωB97M-V": -64.7, "PW6B95-D3(BJ)": -54.8, "PBE0-D3(BJ)": -56.1, "r²SCAN-D4": -54.8}, {"member": "MoCp2Cl2 + N2H4 → Mo(NH2NH)Cp2Cl + HCl (Cp is cyclopentadienyl, C5H5)", "ωB97M-V": 71.5, "PW6B95-D3(BJ)": 72.0, "PBE0-D3(BJ)": 71.4, "r²SCAN-D4": 61.8}, {"member": "MoO2Cl2 + N2H4 → MoO2(NH2NH)Cl + HCl", "ωB97M-V": 11.4, "PW6B95-D3(BJ)": 14.5, "PBE0-D3(BJ)": 14.0, "r²SCAN-D4": 14.0}, {"member": "MoOCl3 + N2H4 → MoO(NH2NH)Cl2 + HCl", "note": "Its own record has doubts.", "ωB97M-V": -33.9, "PW6B95-D3(BJ)": -26.0, "PBE0-D3(BJ)": -28.9, "r²SCAN-D4": -26.7}, {"member": "MoOCl4 + N2H4 → MoO(NH2NH)Cl3 + HCl", "note": "Its own record has doubts.", "ωB97M-V": -63.8, "PW6B95-D3(BJ)": -53.9, "PBE0-D3(BJ)": -54.4, "r²SCAN-D4": -47.6}, {"member": "Nb(CH3)3Cl2 + N2H4 → Nb(NH2NH)(CH3)3Cl + HCl", "note": "Its own record has doubts.", "ωB97M-V": 6.9, "PW6B95-D3(BJ)": 9.5, "PBE0-D3(BJ)": 10.8, "r²SCAN-D4": 10.0}, {"member": "NbCl5 + N2H4 → Nb(NH2NH)Cl4 + HCl", "note": "Its own record has doubts.", "ωB97M-V": -42.2, "PW6B95-D3(BJ)": -35.9, "PBE0-D3(BJ)": -35.8, "r²SCAN-D4": -31.7}, {"member": "Ni(tmeda)Cl2 + N2H4 → Ni(NH2NH)(tmeda)Cl + HCl (tmeda is tetramethylethylenediamine, C6H16N2) (Ni(tmeda)Cl2 as a triplet) (Ni(NH2NH)(tmeda)Cl as a triplet)", "note": "Its own record has doubts.", "ωB97M-V": 134.9, "PW6B95-D3(BJ)": 136.9, "PBE0-D3(BJ)": 141.5, "r²SCAN-D4": 127.3}, {"member": "NiCl2 + N2H4 → Ni(NH2NH)Cl + HCl (NiCl2 as a triplet) (Ni(NH2NH)Cl as a triplet)", "note": "Its own record has doubts.", "ωB97M-V": 49.9, "PW6B95-D3(BJ)": 48.5, "PBE0-D3(BJ)": 48.7, "r²SCAN-D4": 39.3}, {"member": "PtCl2(CO)2 + N2H4 → Pt(NH2NH)Cl(CO)2 + HCl", "ωB97M-V": 54.9, "PW6B95-D3(BJ)": 56.5, "PBE0-D3(BJ)": 53.9, "r²SCAN-D4": 47.1}, {"member": "ReCl5 + N2H4 → Re(NH2NH)Cl4 + HCl (ReCl5 as a triplet) (Re(NH2NH)Cl4 as a triplet)", "note": "Its own record has doubts.", "ωB97M-V": -74.6, "PW6B95-D3(BJ)": -71.4, "PBE0-D3(BJ)": -76.7, "r²SCAN-D4": -79.9}, {"member": "RhCl(CO)2 + N2H4 → Rh(NH2NH)(CO)2 + HCl", "note": "Its own record has doubts.", "ωB97M-V": -4.6, "PW6B95-D3(BJ)": -6.8, "PBE0-D3(BJ)": -7.9, "r²SCAN-D4": -20.1}, {"member": "RhCl(PF3)2 + N2H4 → Rh(NH2NH)(PF3)2 + HCl", "note": "Its own record has doubts.", "ωB97M-V": -4.7, "PW6B95-D3(BJ)": -7.0, "PBE0-D3(BJ)": -8.2, "r²SCAN-D4": -16.5}, {"member": "RhCl3 + N2H4 → Rh(NH2NH)Cl2 + HCl", "note": "Its own record has doubts.", "ωB97M-V": -101.3, "PW6B95-D3(BJ)": -98.2, "PBE0-D3(BJ)": -99.4, "r²SCAN-D4": -101.1}, {"member": "RuCl2(CO)3 + N2H4 → Ru(NH2NH)Cl(CO)3 + HCl", "note": "Its own record has doubts.", "ωB97M-V": -45.5, "PW6B95-D3(BJ)": -41.4, "PBE0-D3(BJ)": -40.1, "r²SCAN-D4": -49.5}, {"member": "RuCl4 + N2H4 → Ru(NH2NH)Cl3 + HCl (Ru(NH2NH)Cl3 as a triplet)", "note": "Its own record has doubts.", "ωB97M-V": -63.8, "PW6B95-D3(BJ)": -60.2, "PBE0-D3(BJ)": -68.8, "r²SCAN-D4": -75.0}, {"member": "ScCl3 + N2H4 → Sc(NH2NH)Cl2 + HCl", "note": "Its own record has doubts.", "ωB97M-V": 20.0, "PW6B95-D3(BJ)": 22.9, "PBE0-D3(BJ)": 23.1, "r²SCAN-D4": 22.0}, {"member": "ScCp2Cl + N2H4 → Sc(NH2NH)Cp2 + HCl (Cp is cyclopentadienyl, C5H5)", "ωB97M-V": 83.8, "PW6B95-D3(BJ)": 84.7, "PBE0-D3(BJ)": 87.4, "r²SCAN-D4": 78.3}, {"member": "SiCl(CH3)3 + N2H4 → Si(CH3)3(NHNH2) + HCl", "ωB97M-V": 52.9, "PW6B95-D3(BJ)": 56.5, "PBE0-D3(BJ)": 56.8, "r²SCAN-D4": 55.4}, {"member": "SiCl4 + N2H4 → SiCl3NHNH2 + HCl", "ωB97M-V": 10.4, "PW6B95-D3(BJ)": 13.0, "PBE0-D3(BJ)": 12.2, "r²SCAN-D4": 11.1}, {"member": "SiH2Cl2 + N2H4 → SiH2ClNHNH2 + HCl", "ωB97M-V": 25.6, "PW6B95-D3(BJ)": 28.1, "PBE0-D3(BJ)": 27.9, "r²SCAN-D4": 26.8}, {"member": "SiHCl3 + N2H4 → SiHCl2NHNH2 + HCl", "ωB97M-V": 17.1, "PW6B95-D3(BJ)": 20.5, "PBE0-D3(BJ)": 20.1, "r²SCAN-D4": 19.1}, {"member": "SnCl2 + N2H4 → Sn(NH2NH)Cl + HCl", "ωB97M-V": 72.1, "PW6B95-D3(BJ)": 77.7, "PBE0-D3(BJ)": 75.5, "r²SCAN-D4": 71.7}, {"member": "SnCl4 + N2H4 → Sn(NH2NH)Cl3 + HCl", "ωB97M-V": 63.2, "PW6B95-D3(BJ)": 67.7, "PBE0-D3(BJ)": 65.7, "r²SCAN-D4": 63.4}, {"member": "Ta(CH3)3Cl2 + N2H4 → Ta(NH2NH)(CH3)3Cl + HCl", "note": "Its own record has doubts.", "ωB97M-V": 11.2, "PW6B95-D3(BJ)": 13.4, "PBE0-D3(BJ)": 15.8, "r²SCAN-D4": 15.3}, {"member": "TaCl5 + N2H4 → Ta(NH2NH)Cl4 + HCl", "note": "Its own record has doubts.", "ωB97M-V": -27.7, "PW6B95-D3(BJ)": -23.8, "PBE0-D3(BJ)": -23.0, "r²SCAN-D4": -20.7}, {"member": "Ti(CH3)Cl3 + N2H4 → Ti(NH2NH)(CH3)Cl2 + HCl", "ωB97M-V": 20.4, "PW6B95-D3(BJ)": 23.9, "PBE0-D3(BJ)": 23.6, "r²SCAN-D4": 24.3}, {"member": "Ti(N(CH3)2)2Cl2 + N2H4 → Ti(N(CH3)2)2(NH2NH)Cl + HCl", "ωB97M-V": 55.0, "PW6B95-D3(BJ)": 58.1, "PBE0-D3(BJ)": 58.8, "r²SCAN-D4": 58.2}, {"member": "TiCl4 + N2H4 → Ti(NH2NH)Cl3 + HCl", "ωB97M-V": -4.0, "PW6B95-D3(BJ)": 0.9, "PBE0-D3(BJ)": 0.6, "r²SCAN-D4": 3.7}, {"member": "TiCpCl3 + N2H4 → Ti(NH2NH)CpCl2 + HCl (Cp is cyclopentadienyl, C5H5)", "note": "Its own record has doubts.", "ωB97M-V": 11.6, "PW6B95-D3(BJ)": 14.5, "PBE0-D3(BJ)": 16.4, "r²SCAN-D4": 16.0}, {"member": "VCl4 + N2H4 → V(NH2NH)Cl3 + HCl", "note": "Its own record has doubts.", "ωB97M-V": -34.2, "PW6B95-D3(BJ)": -25.6, "PBE0-D3(BJ)": -26.8, "r²SCAN-D4": -23.6}, {"member": "VOCl3 + N2H4 → VO(NH2NH)Cl2 + HCl", "note": "Its own record has doubts.", "ωB97M-V": -22.3, "PW6B95-D3(BJ)": -16.2, "PBE0-D3(BJ)": -16.9, "r²SCAN-D4": -15.2}, {"member": "WCl5 + N2H4 → W(NH2NH)Cl4 + HCl", "note": "Its own record has doubts.", "ωB97M-V": -55.0, "PW6B95-D3(BJ)": -46.9, "PBE0-D3(BJ)": -48.2, "r²SCAN-D4": -48.0}, {"member": "WCl6 + N2H4 → W(NH2NH)Cl5 + HCl", "ωB97M-V": -69.2, "PW6B95-D3(BJ)": -50.5, "PBE0-D3(BJ)": -49.7, "r²SCAN-D4": -43.1}, {"member": "WO2Cl2 + N2H4 → WO2(NH2NH)Cl + HCl", "ωB97M-V": 5.6, "PW6B95-D3(BJ)": 8.9, "PBE0-D3(BJ)": 8.9, "r²SCAN-D4": 9.6}, {"member": "WOCl4 + N2H4 → WO(NH2NH)Cl3 + HCl", "note": "Its own record has doubts.", "ωB97M-V": -35.2, "PW6B95-D3(BJ)": -29.5, "PBE0-D3(BJ)": -29.8, "r²SCAN-D4": -26.0}, {"member": "YCl3 + N2H4 → Y(NH2NH)Cl2 + HCl", "note": "Its own record has doubts.", "ωB97M-V": 44.8, "PW6B95-D3(BJ)": 46.8, "PBE0-D3(BJ)": 47.5, "r²SCAN-D4": 45.6}, {"member": "ZnCl2 + N2H4 → Zn(NH2NH)Cl + HCl", "ωB97M-V": 109.9, "PW6B95-D3(BJ)": 113.4, "PBE0-D3(BJ)": 111.9, "r²SCAN-D4": 108.6}, {"member": "ZrCl4 + N2H4 → Zr(NH2NH)Cl3 + HCl", "ωB97M-V": 13.2, "PW6B95-D3(BJ)": 18.4, "PBE0-D3(BJ)": 18.5, "r²SCAN-D4": 18.9}], "agreement": {"margin": 4.0, "all methods": {"on_each_member's_sign": {"agree": 52, "disagree": 0, "too_close_to_tell": 1}, "on_each_pair's_order": {"agree": 1288, "disagree": 16, "too_close_to_tell": 74}}, "PW6B95-D3(BJ) against ωB97M-V": {"on_each_member's_sign": {"agree": 52, "disagree": 0, "too_close_to_tell": 1}, "on_each_pair's_order": {"agree": 1316, "disagree": 3, "too_close_to_tell": 59}, "mean_difference": 3.67, "mean_absolute_difference_as_percent_of_the_mean_size": 8.7, "mean_absolute_difference_in_changes_between_members_as_percent_of_their_mean_size": 6.0}, "PBE0-D3(BJ) against ωB97M-V": {"on_each_member's_sign": {"agree": 52, "disagree": 0, "too_close_to_tell": 1}, "on_each_pair's_order": {"agree": 1313, "disagree": 5, "too_close_to_tell": 60}, "mean_difference": 3.29, "mean_absolute_difference_as_percent_of_the_mean_size": 9.2, "mean_absolute_difference_in_changes_between_members_as_percent_of_their_mean_size": 7.0}, "r²SCAN-D4 against ωB97M-V": {"on_each_member's_sign": {"agree": 52, "disagree": 0, "too_close_to_tell": 1}, "on_each_pair's_order": {"agree": 1291, "disagree": 16, "too_close_to_tell": 71}, "mean_difference": 0.798, "mean_absolute_difference_as_percent_of_the_mean_size": 14.8, "mean_absolute_difference_in_changes_between_members_as_percent_of_their_mean_size": 15.7}}}, {"quantity": "the enthalpy of the fastest path's highest saddle over the free reactants at 298 K, in kJ/mol", "methods_and_checks": ["Single points in def2-TZVPD in PySCF, on ωB97X-D3(BJ) structures (or in a few cases ωB97X-V's) that the learned potential OrbMol-v2 proposed, with harmonic thermal terms. Each is one reaction of free molecules in the gas, which was listed by rule, and the pair may react faster in another way. Against measurements on small molecules, ωB97M-V missed three of our five marks. Its reaction enthalpies are off by 7 kJ/mol on average (8%) in 27 cases with no transition metal, which passed, and by 20 (24%) in 14 with one, which missed. Its 16 rates of abstraction are off threefold on average, which passed. Its 12 other rates are off twentyfold, and their changes between like cases by 106%, which missed. The worst are its only two of transition metals: Ti(NMe2)4 with NH3 is ten million times too slow, for no known reason, and Fe(CO)4 with H2, which changes spin, 20,000 times too fast. Its 20 activation energies are off by 7 kJ/mol (42%), which missed. In that order CCSD(T), which lacks that Ti case, is off by 6%, 16%, elevenfold, eightfold and 21%. Four more cases have no calculated rate. Nearly all the rates are of silanes and germanes, and none is of Mo, W, Ru, Rh or Ir, nor of an exchange between centres, a silylation, an addition to an oxo or a transfer of O."], "members": [{"member": "BCl3 + N2H4 → BCl2NHNH2 + HCl", "ωB97M-V": 1.6, "PW6B95-D3(BJ)": 5.8, "PBE0-D3(BJ)": -8.5, "r²SCAN-D4": -13.0}, {"member": "CrO2Cl2 + N2H4 → CrO2(NH2NH)Cl + HCl", "note": "Its own record has doubts.", "ωB97M-V": 16.6, "PW6B95-D3(BJ)": 15.7, "PBE0-D3(BJ)": 9.6, "r²SCAN-D4": 5.3}, {"member": "GeCl4 + N2H4 → GeCl3NHNH2 + HCl", "ωB97M-V": 48.5, "PW6B95-D3(BJ)": 52.2, "PBE0-D3(BJ)": 39.5, "r²SCAN-D4": 33.7}, {"member": "HfCl4 + N2H4 → Hf(NH2NH)Cl3 + HCl", "ωB97M-V": 10.7, "PW6B95-D3(BJ)": 14.3, "PBE0-D3(BJ)": 10.3, "r²SCAN-D4": 8.3}, {"member": "Mo((CH3)3CN)2Cl2 + N2H4 → Mo((CH3)3CN)2(NH2NH)Cl + HCl", "ωB97M-V": 18.3, "PW6B95-D3(BJ)": 24.0, "PBE0-D3(BJ)": 21.5, "r²SCAN-D4": 20.3}, {"member": "MoCl4 + N2H4 → Mo(NH2NH)Cl3 + HCl (MoCl4 as a triplet) (Mo(NH2NH)Cl3 as a triplet)", "note": "Its own record has doubts.", "ωB97M-V": -29.0, "PW6B95-D3(BJ)": -20.3, "PBE0-D3(BJ)": -28.0, "r²SCAN-D4": -27.4}, {"member": "MoCl5 + N2H4 → Mo(NH2NH)Cl4 + HCl", "note": "Its own record has doubts.", "ωB97M-V": -36.2, "PW6B95-D3(BJ)": -31.3, "PBE0-D3(BJ)": -38.4, "r²SCAN-D4": -44.4}, {"member": "MoCp2Cl2 + N2H4 → Mo(NH2NH)Cp2Cl + HCl (Cp is cyclopentadienyl, C5H5)", "ωB97M-V": 92.7, "PW6B95-D3(BJ)": 87.7, "PBE0-D3(BJ)": 95.2, "r²SCAN-D4": 88.3}, {"member": "MoO2Cl2 + N2H4 → MoO2(NH2NH)Cl + HCl", "ωB97M-V": 14.9, "PW6B95-D3(BJ)": 19.3, "PBE0-D3(BJ)": 6.6, "r²SCAN-D4": 5.5}, {"member": "MoOCl3 + N2H4 → MoO(NH2NH)Cl2 + HCl", "note": "Its own record has doubts.", "ωB97M-V": -29.7, "PW6B95-D3(BJ)": -23.8, "PBE0-D3(BJ)": -39.8, "r²SCAN-D4": -40.0}, {"member": "MoOCl4 + N2H4 → MoO(NH2NH)Cl3 + HCl", "note": "Its own record has doubts.", "ωB97M-V": -41.9, "PW6B95-D3(BJ)": -30.3, "PBE0-D3(BJ)": -37.7, "r²SCAN-D4": -38.1}, {"member": "NbCl5 + N2H4 → Nb(NH2NH)Cl4 + HCl", "note": "Its own record has doubts.", "ωB97M-V": -21.6, "PW6B95-D3(BJ)": -19.7, "PBE0-D3(BJ)": -27.0, "r²SCAN-D4": -26.3}, {"member": "ReCl5 + N2H4 → Re(NH2NH)Cl4 + HCl (ReCl5 as a triplet) (Re(NH2NH)Cl4 as a triplet)", "note": "Its own record has doubts.", "ωB97M-V": -51.3, "PW6B95-D3(BJ)": -43.2, "PBE0-D3(BJ)": -54.5, "r²SCAN-D4": -58.9}, {"member": "RhCl(CO)2 + N2H4 → Rh(NH2NH)(CO)2 + HCl", "note": "Its own record has doubts.", "ωB97M-V": -55.5, "PW6B95-D3(BJ)": -54.4, "PBE0-D3(BJ)": -59.1, "r²SCAN-D4": -66.1}, {"member": "RhCl(PF3)2 + N2H4 → Rh(NH2NH)(PF3)2 + HCl", "note": "Its own record has doubts.", "ωB97M-V": -51.6, "PW6B95-D3(BJ)": -51.2, "PBE0-D3(BJ)": -59.4, "r²SCAN-D4": -64.4}, {"member": "RhCl3 + N2H4 → Rh(NH2NH)Cl2 + HCl", "note": "Its own record has doubts.", "ωB97M-V": -144.8, "PW6B95-D3(BJ)": -141.3, "PBE0-D3(BJ)": -152.9, "r²SCAN-D4": -162.4}, {"member": "RuCl2(CO)3 + N2H4 → Ru(NH2NH)Cl(CO)3 + HCl", "note": "Its own record has doubts.", "ωB97M-V": -34.3, "PW6B95-D3(BJ)": -30.5, "PBE0-D3(BJ)": -35.5, "r²SCAN-D4": -43.3}, {"member": "RuCl4 + N2H4 → Ru(NH2NH)Cl3 + HCl (Ru(NH2NH)Cl3 as a triplet)", "note": "Its own record has doubts.", "ωB97M-V": -64.2, "PW6B95-D3(BJ)": -58.1, "PBE0-D3(BJ)": -73.9, "r²SCAN-D4": -85.6}, {"member": "ScCl3 + N2H4 → Sc(NH2NH)Cl2 + HCl", "note": "Its own record has doubts.", "ωB97M-V": -19.1, "PW6B95-D3(BJ)": -15.3, "PBE0-D3(BJ)": -18.8, "r²SCAN-D4": -23.9}, {"member": "SiCl(CH3)3 + N2H4 → Si(CH3)3(NHNH2) + HCl", "ωB97M-V": 67.5, "PW6B95-D3(BJ)": 69.3, "PBE0-D3(BJ)": 65.5, "r²SCAN-D4": 63.4}, {"member": "SiCl4 + N2H4 → SiCl3NHNH2 + HCl", "ωB97M-V": 54.4, "PW6B95-D3(BJ)": 57.3, "PBE0-D3(BJ)": 47.7, "r²SCAN-D4": 45.2}, {"member": "SiH2Cl2 + N2H4 → SiH2ClNHNH2 + HCl", "ωB97M-V": 25.4, "PW6B95-D3(BJ)": 29.0, "PBE0-D3(BJ)": 15.2, "r²SCAN-D4": 11.2}, {"member": "SiHCl3 + N2H4 → SiHCl2NHNH2 + HCl", "ωB97M-V": 36.2, "PW6B95-D3(BJ)": 39.7, "PBE0-D3(BJ)": 28.0, "r²SCAN-D4": 25.0}, {"member": "SnCl4 + N2H4 → Sn(NH2NH)Cl3 + HCl", "ωB97M-V": 52.9, "PW6B95-D3(BJ)": 53.5, "PBE0-D3(BJ)": 40.6, "r²SCAN-D4": 32.7}, {"member": "Ta(CH3)3Cl2 + N2H4 → Ta(NH2NH)(CH3)3Cl + HCl", "note": "Its own record has doubts.", "ωB97M-V": -3.2, "PW6B95-D3(BJ)": -2.0, "PBE0-D3(BJ)": -13.8, "r²SCAN-D4": -17.6}, {"member": "TaCl5 + N2H4 → Ta(NH2NH)Cl4 + HCl", "note": "Its own record has doubts.", "ωB97M-V": -8.9, "PW6B95-D3(BJ)": -7.7, "PBE0-D3(BJ)": -15.3, "r²SCAN-D4": -15.5}, {"member": "Ti(CH3)Cl3 + N2H4 → Ti(NH2NH)(CH3)Cl2 + HCl", "ωB97M-V": 4.7, "PW6B95-D3(BJ)": 6.7, "PBE0-D3(BJ)": -8.2, "r²SCAN-D4": -11.2}, {"member": "TiCl4 + N2H4 → Ti(NH2NH)Cl3 + HCl", "ωB97M-V": 10.2, "PW6B95-D3(BJ)": 12.7, "PBE0-D3(BJ)": -1.1, "r²SCAN-D4": -3.0}, {"member": "VCl4 + N2H4 → V(NH2NH)Cl3 + HCl", "note": "Its own record has doubts.", "ωB97M-V": -23.9, "PW6B95-D3(BJ)": -19.9, "PBE0-D3(BJ)": -34.0, "r²SCAN-D4": -35.2}, {"member": "VOCl3 + N2H4 → VO(NH2NH)Cl2 + HCl", "note": "Its own record has doubts.", "ωB97M-V": -17.9, "PW6B95-D3(BJ)": -14.4, "PBE0-D3(BJ)": -26.4, "r²SCAN-D4": -27.6}, {"member": "WCl5 + N2H4 → W(NH2NH)Cl4 + HCl", "note": "Its own record has doubts.", "ωB97M-V": -38.5, "PW6B95-D3(BJ)": -37.6, "PBE0-D3(BJ)": -43.7, "r²SCAN-D4": -41.9}, {"member": "WCl6 + N2H4 → W(NH2NH)Cl5 + HCl", "ωB97M-V": 44.3, "PW6B95-D3(BJ)": 47.6, "PBE0-D3(BJ)": 37.3, "r²SCAN-D4": 34.0}, {"member": "WO2Cl2 + N2H4 → WO2(NH2NH)Cl + HCl", "ωB97M-V": 9.6, "PW6B95-D3(BJ)": 12.4, "PBE0-D3(BJ)": 4.0, "r²SCAN-D4": -0.8}, {"member": "WOCl4 + N2H4 → WO(NH2NH)Cl3 + HCl", "note": "Its own record has doubts.", "ωB97M-V": -20.2, "PW6B95-D3(BJ)": -11.6, "PBE0-D3(BJ)": -19.2, "r²SCAN-D4": -20.8}, {"member": "ZrCl4 + N2H4 → Zr(NH2NH)Cl3 + HCl", "ωB97M-V": 10.4, "PW6B95-D3(BJ)": 15.8, "PBE0-D3(BJ)": 16.3, "r²SCAN-D4": 16.0}], "agreement": {"margin": 4.0, "all methods": {"on_each_member's_sign": {"agree": 30, "disagree": 2, "too_close_to_tell": 3}, "on_each_pair's_order": {"agree": 537, "disagree": 8, "too_close_to_tell": 50}}, "PW6B95-D3(BJ) against ωB97M-V": {"on_each_member's_sign": {"agree": 33, "disagree": 0, "too_close_to_tell": 2}, "on_each_pair's_order": {"agree": 557, "disagree": 0, "too_close_to_tell": 38}, "mean_difference": 3.52, "mean_absolute_difference_as_percent_of_the_mean_size": 11.2, "mean_absolute_difference_in_changes_between_members_as_percent_of_their_mean_size": 6.5}, "PBE0-D3(BJ) against ωB97M-V": {"on_each_member's_sign": {"agree": 30, "disagree": 1, "too_close_to_tell": 4}, "on_each_pair's_order": {"agree": 546, "disagree": 5, "too_close_to_tell": 44}, "mean_difference": -5.29, "mean_absolute_difference_as_percent_of_the_mean_size": 18.3, "mean_absolute_difference_in_changes_between_members_as_percent_of_their_mean_size": 11.7}, "r²SCAN-D4 against ωB97M-V": {"on_each_member's_sign": {"agree": 30, "disagree": 1, "too_close_to_tell": 4}, "on_each_pair's_order": {"agree": 546, "disagree": 7, "too_close_to_tell": 42}, "mean_difference": -8.73, "mean_absolute_difference_as_percent_of_the_mean_size": 27.4, "mean_absolute_difference_in_changes_between_members_as_percent_of_their_mean_size": 14.8}}}]}